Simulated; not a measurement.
{"formula": "La11Ag4Al9", "space_group": "Cmmm", "property": "Bader charges", "method": {"name": "r²SCAN, with Bader's analysis of the density", "program": "our DFT code", "known_error": "In our tests on over 100 crystals, our DFT code's and VASP's mean charges of an element differed by 0.01 e in the median, and by about 0.3 e at most, in perchlorates, where our DFT code's match a calculation with all the electrons."}, "notes": ["Sites are numbered by element in the order of the structure's list, and are given only where an element's atoms differ by 0.05 e or more.", "A Bader charge is not an oxidation state: in a salt it's usually smaller, and in an alloy it also counts how the atoms share the space.", "Our own script averages the atoms' charges, and gives any maximum of the density on a bond between two like atoms of a non-metal or metalloid to those atoms.", "Electrons between the atoms, as in an electride, count as an atom's unless the density has a maximum there."], "structure": {"cell": {"a": 14.794, "b": 22.253, "c": 3.893}, "sites": [["La", "2a", 0, 0, 0], ["La", "4g", 0.3011, 0, 0], ["La", "4i", 0, 0.1601, 0], ["La", "4i", 0, 0.3677, 0], ["La", "8p", 0.2282, 0.1799, 0], ["Ag", "8q", 0.1573, 0.3968, 0.5], ["Al", "2c", 0.5, 0, 0.5], ["Al", "8q", 0.0977, 0.2682, 0.5], ["Al", "8q", 0.1491, 0.0694, 0.5]], "relaxed_in": "r²SCAN", "starting_structure": "a guess, made by putting other elements into a known structure and scaling its cell"}, "values": {"mean_charges_e": {"La": 1.16, "Ag": -1.2, "Al": -0.88}, "charges_of_unlike_sites_e": {"La1": 1.09, "La2": 1.33, "La3": 1.06, "La4": 1.32, "La5": 1.05, "Al1": -0.63, "Al2": -0.91, "Al3": -0.9}, "mean_basin_volumes_Å3": {"La": 24.9, "Ag": 26.2, "Al": 29.1}}, "ground_state": {"method": "r²SCAN", "program": "our DFT code", "energy_above_hull_meV_per_atom": 71, "magnetic_order": "none"}, "run_times": {"this_property": ["Our DFT code, r²SCAN single point with Bader charges (24 atoms, 168 k-points): 22 s on 16 vCPUs (AMD EPYC)."]}}